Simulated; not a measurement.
{"material": "I4/mmm ZrH₂(101) on Fm-3m CsF(100)", "family": "metals on semiconductors and insulators", "design": {"substrate": "CsF", "film": "ZrH2", "fit": 1}, "method": "One abrupt interface between two stoichiometric slabs in vacuum, at 0 K, with the film strained to the substrate. Each crystal was relaxed beforehand in r²SCAN+rVV10 in VASP. The learned potential PET-MAD ranked its faces and endings, and with D3 chose the arrangement, and but for a ferromagnet set the film's thinning and inner displacements and each slab's far face, which DFT holds as they are. r²SCAN+rVV10 in our DFT code (PAW, 480 eV, dipole correction) relaxed up to 6 Å on each side of the interface, and the same atoms of each slab alone, for up to three pairs of endings. The values are those of the pair with the highest work of separation less what its two cuts cost in the potential. Band edges are those of the unstrained bulk crystals in HSE06, plus any spin–orbit shift from r²SCAN in VASP, lined up by the atoms' potentials in each slab's middle, and followed to the interface along any field there.", "check_against_measurements": {"summary": "The barriers were compared with published measurements on 249 pairs, whatever face was measured and with a pair's two barriers related by its measured gap, and were 0.45 eV off for electrons and 0.53 for holes (root mean square), with the largest misses on wide gaps. Their differences between two substrates under one metal beat predicting none, though for electrons only narrowly without the gaps of over 5 eV, but those between two metals on one substrate didn't: they were 0.44 eV off against 0.38, though 70% of those measured at 0.2 eV or more had the right sign. The works were compared with those of 62 pairs, mostly from liquid drops on ceramics or glass and then raised by 28% (the median by which the solid metals' calculated surface energies exceed their liquids' measured surface tensions), and were 0.76 J/m² too high on average, most of all on nitrides, SiC and diamond, and their differences were worse than predicting none (1.04 against 0.54 J/m²). The dipole is unchecked. Where two metals' barriers were calculated to differ by 0.65 eV or more, the measured difference was typically a third of that, so a ranking of metals is the calculation's, and may not hold in real contacts. The 25 electron barriers that were calculated at 0.6 eV or less, with 1.5 eV or more for holes, were 0.5 eV too low on average. About a fifth of the library was added after this comparison: most of its magnets, ordered alloys and semimetals, every crystal of over 24 atoms, and those with Pr, Nd or a noble gas. Eleven electron barriers with those metals, seven of them Cr's, were then 0.77 eV off, or 0.43 without Cr on BN, which was 2.2 eV too low. Three more were stopped unfinished.", "properties": {"electron barrier": {"bar": "missed, with an error in a change of substrate of 0.63 eV, against a bar of 0.40 and 1.31 for predicting no change", "least_change_taken_as_resolved": "0.65 eV"}, "hole barrier": {"bar": "missed, with an error in a change of substrate of 0.80 eV, against a bar of 0.40 and 1.71 for predicting no change", "least_change_taken_as_resolved": "0.8 eV"}}, "failed": {"a barrier's change between two metals on one substrate": "an error of 0.44 eV, against a bar of 0.40 and 0.38 for predicting no change", "work of separation": "an error in a change of 1.04 J/m², against a bar of 0.45 and 0.54 for predicting no change"}}, "known_limit": "Against measurements of liquid metals on crystals with a gap, this method's works of separation did worse than predicting no change. They are those of ideal, clean faces, and can be many times the measured ones, above all on diamond, SiC and nitrides. Our DFT code often warns that a k-mesh, which is shifted off Γ, lacks the crystal's symmetry. For 107 bulk crystals with that warning, the HSE06 gaps were within 0.1 eV of VASP's. Its effect on the slabs is untested.", "warnings": ["Nothing tests whether the two crystals would react, or whether this interface could be grown. Other faces, endings or oxygen contents can give very different values."], "caution": "Some of these results are doubtful; see the notes after them.", "substrate": {"formula": "CsF", "space_group": "Fm-3m", "lattice_lengths_A": [5.951, 5.951, 5.951], "face": "(100)", "cells_in_the_ending": 1, "outer_planes_before_relaxing": "CsF, CsF at 3.0 Å", "hse06_gap_eV": 7.35, "spin_orbit_coupling_included": true, "bare_ionisation_energy_eV": 6.78, "bare_electron_affinity_eV": -0.56}, "film": {"formula": "ZrH2", "space_group": "I4/mmm", "lattice_lengths_A": [3.508, 3.508, 4.443], "face": "(101)", "cells_in_the_ending": 1, "outer_planes_before_relaxing": "H, Zr at 0.7 Å, H at 1.4 Å, H at 2.8 Å", "bare_work_function_eV": 3.88}, "fit": "11 cells of ZrH₂(101) on 6 of CsF(100), with [31-3] along [011], in 106.2 Å² and 216 atoms; the film is strained by +0.6% and −3.3% in the plane and +1.2% along its normal", "values": {"electron_barrier_eV": 0.81, "hole_barrier_eV": 6.54, "work_of_separation_J_per_m2": 0.44, "shortest_distance_across_A": 2.22, "interface_dipole_eV": 3.63}, "standard_errors": {}, "definitions": {"electron_barrier_eV": "The substrate's conduction edge less the Fermi level.", "hole_barrier_eV": "The Fermi level less the substrate's valence edge.", "work_of_separation_J_per_m2": "The energy to part the interface into two relaxed slabs, with the film still strained.", "shortest_distance_across_A": "The shortest distance between an atom of the substrate and one of the film.", "interface_dipole_eV": "How far joining raises the film's levels against the substrate's, from where a common vacuum level puts them."}, "search": ["the learned potential PET-MAD, with D3's dispersion, relaxed 32 placings, and has a work of separation of 0.53 J/m² for this one", "CsF ends, before relaxing and in one cell of its face, in CsF, CsF at 3.0 Å", "ZrH₂ ends, before relaxing and in one cell of its face, in H, Zr at 0.7 Å, H at 1.4 Å, H at 2.8 Å"], "other_endings": [], "bonding": "shortest distance across 2.22 Å (Zr–F, the film's atom first); contacts within 1.17 times their covalent radii and 0.7 Å of both atoms' shortest: Zr–F 3.8 per nm² at 2.22–2.26 Å, H–Cs 10.4 per nm² at 2.84–3.19 Å, Zr–Cs 2.8 per nm² at 3.48–3.53 Å", "structure": {"cell_A": [[8.416, 0.0, 0.0], [0.0, 12.623, 0.0], [0.0, 0.0, 44.8]], "symbols": "Cs F Cs F Cs F Cs F Cs F Cs F Cs F Cs F Cs F Cs F Cs F Cs F Cs F Cs F Cs F Cs F Cs F Cs F Cs F Cs F Cs F Cs F Cs F Cs F Cs F Cs F Cs F Cs F Cs F Cs F Cs F Cs F Cs F Cs F Cs F Cs F Cs F Cs F Cs F Cs F Cs F Cs F H Zr H H Zr H H Zr H H Zr H H Zr H H Zr H H Zr H H Zr H H Zr H H Zr H H Zr H H Zr H H Zr H H Zr H H Zr H H Zr H H Zr H H Zr H H Zr H H Zr H H Zr H H Zr H H Zr H H Zr H H Zr H H Zr H H Zr H H Zr H H Zr H H Zr H H Zr H H Zr H H Zr H H Zr H H Zr H H Zr H H Zr H H Zr H H Zr H H Zr H H Zr H H Zr H H Zr H H Zr H", "substrate_atoms": 84, "positions_from_the_learned_potential_A": [[8.41, 0.0, 7.02], [2.1, 2.1, 7.13], [2.11, 2.11, 10.04], [8.41, 0.01, 9.97], [0.0, 0.0, 13.03], [2.1, 2.1, 13.03], [2.1, 2.1, 16.0], [0.0, 0.0, 16.0], [0.0, 0.0, 18.98], [2.1, 2.1, 18.98], [2.12, 2.07, 21.89], [8.37, 0.05, 22.18], [0.05, 12.61, 25.12], [2.58, 2.39, 26.05], [8.41, 4.21, 7.02], [2.1, 6.31, 7.13], [2.11, 6.32, 10.04], [8.41, 4.22, 9.97], [0.0, 4.21, 13.03], [2.1, 6.31, 13.03], [2.1, 6.31, 16.0], [0.0, 4.21, 16.0], [0.0, 4.21, 18.98], [2.1, 6.31, 18.98], [2.12, 6.33, 21.9], [0.08, 4.14, 22.16], [0.01, 4.25, 25.11], [2.06, 6.12, 26.01], [8.41, 8.42, 7.02], [2.1, 10.52, 7.13], [2.11, 10.53, 10.04], [8.41, 8.42, 9.97], [0.0, 8.42, 13.03], [2.1, 10.52, 13.03], [2.1, 10.52, 16.0], [0.0, 8.42, 16.0], [0.0, 8.42, 18.98], [2.1, 10.52, 18.98], [2.11, 10.51, 21.86], [0.01, 8.4, 22.01], [8.37, 8.43, 24.96], [2.0, 10.42, 24.67], [4.21, 0.0, 7.02], [6.31, 2.1, 7.13], [6.32, 2.11, 10.04], [4.21, 0.01, 9.97], [4.21, 0.0, 13.03], [6.31, 2.1, 13.03], [6.31, 2.1, 16.0], [4.21, 0.0, 16.0], [4.21, 0.0, 18.98], [6.31, 2.1, 18.98], [6.31, 2.12, 21.89], [4.29, 0.03, 22.11], [4.03, 12.45, 25.05], [5.97, 1.62, 26.05], [4.21, 4.21, 7.02], [6.31, 6.31, 7.13], [6.32, 6.32, 10.04], [4.21, 4.22, 9.97], [4.21, 4.21, 13.03], [6.31, 6.31, 13.03], [6.31, 6.31, 16.0], [4.21, 4.21, 16.0], [4.21, 4.21, 18.98], [6.31, 6.31, 18.98], [6.33, 6.29, 21.85], [4.15, 4.16, 22.09], [4.38, 4.34, 25.03], [6.41, 6.34, 24.67], [4.21, 8.42, 7.02], [6.31, 10.52, 7.13], [6.32, 10.53, 10.04], [4.21, 8.42, 9.97], [4.21, 8.42, 13.03], [6.31, 10.52, 13.03], [6.31, 10.52, 16.0], [4.21, 8.42, 16.0], [4.21, 8.42, 18.98], [6.31, 10.52, 18.98], [6.33, 10.49, 21.9], [4.22, 8.41, 22.17], [4.18, 8.38, 25.11], [6.52, 10.58, 26.0], [1.6, 7.77, 37.78], [3.43, 8.15, 36.88], [8.39, 7.41, 36.19], [3.66, 8.21, 34.84], [0.2, 7.46, 34.06], [2.08, 7.86, 33.35], [0.39, 7.52, 32.0], [2.28, 7.87, 31.31], [4.17, 8.28, 30.59], [2.46, 7.86, 29.17], [2.04, 6.05, 28.22], [0.76, 7.67, 27.65], [3.89, 10.06, 37.78], [5.73, 10.45, 36.88], [2.27, 9.71, 36.19], [5.96, 10.5, 34.84], [2.49, 9.76, 34.06], [4.37, 10.16, 33.35], [2.71, 9.78, 32.01], [4.6, 10.2, 31.3], [6.46, 10.6, 30.46], [4.81, 10.23, 29.17], [4.37, 8.3, 28.61], [3.14, 9.86, 27.7], [4.66, 6.62, 37.78], [6.49, 7.01, 36.88], [3.03, 6.26, 36.19], [6.72, 7.06, 34.84], [3.26, 6.32, 34.06], [5.14, 6.71, 33.35], [3.46, 6.33, 32.0], [5.36, 6.74, 31.35], [7.23, 7.16, 30.57], [5.55, 6.77, 29.28], [5.11, 4.88, 28.62], [4.03, 6.44, 27.67], [6.95, 8.91, 37.78], [0.37, 9.3, 36.88], [5.33, 8.56, 36.19], [0.6, 9.36, 34.84], [5.55, 8.61, 34.06], [7.43, 9.01, 33.35], [5.76, 8.65, 32.01], [7.62, 9.08, 31.3], [1.09, 9.44, 30.58], [7.77, 9.13, 29.16], [7.42, 7.18, 28.57], [6.15, 8.56, 27.61], [0.83, 11.21, 37.78], [2.67, 11.6, 36.88], [7.62, 10.85, 36.19], [2.9, 11.65, 34.84], [7.85, 10.91, 34.06], [1.31, 11.3, 33.35], [8.03, 10.96, 32.0], [1.52, 11.33, 31.35], [3.39, 11.74, 30.58], [1.68, 11.34, 29.28], [1.3, 9.47, 28.59], [0.15, 11.01, 27.67], [3.13, 0.88, 37.78], [4.96, 1.27, 36.88], [1.5, 0.52, 36.19], [5.19, 1.32, 34.84], [1.73, 0.58, 34.06], [3.61, 0.98, 33.35], [1.95, 0.62, 32.01], [3.82, 1.05, 31.25], [5.69, 1.43, 30.45], [3.99, 1.11, 29.07], [3.57, 11.75, 28.6], [2.27, 0.48, 27.65], [6.19, 12.36, 37.78], [8.02, 0.12, 36.88], [4.56, 12.0, 36.19], [8.25, 0.18, 34.84], [4.79, 12.05, 34.06], [6.67, 12.45, 33.35], [4.98, 12.11, 31.99], [6.84, 12.49, 31.26], [0.33, 0.25, 30.59], [6.96, 12.5, 29.08], [6.59, 10.61, 28.2], [5.28, 12.15, 27.61], [0.06, 2.03, 37.78], [1.9, 2.42, 36.88], [6.86, 1.67, 36.19], [2.13, 2.47, 34.84], [7.08, 1.72, 34.06], [0.55, 2.12, 33.35], [7.3, 1.74, 32.0], [0.79, 2.16, 31.31], [2.64, 2.56, 30.45], [0.96, 2.17, 29.2], [0.49, 0.25, 28.62], [7.86, 1.85, 27.68], [2.36, 4.32, 37.78], [4.2, 4.71, 36.88], [0.74, 3.97, 36.19], [4.43, 4.77, 34.84], [0.96, 4.02, 34.06], [2.84, 4.42, 33.35], [1.18, 4.06, 32.0], [3.03, 4.45, 31.25], [4.93, 4.84, 30.6], [3.15, 4.47, 29.08], [2.74, 2.55, 28.22], [1.45, 4.12, 27.62], [5.42, 3.18, 37.78], [7.26, 3.56, 36.88], [3.8, 2.82, 36.19], [7.49, 3.62, 34.84], [4.02, 2.87, 34.06], [5.9, 3.27, 33.35], [4.22, 2.92, 31.99], [6.12, 3.28, 31.32], [7.99, 3.69, 30.59], [6.27, 3.27, 29.19], [5.87, 1.47, 28.22], [4.64, 3.12, 27.65], [7.72, 5.47, 37.78], [1.14, 5.86, 36.88], [6.09, 5.11, 36.19], [1.37, 5.91, 34.84], [6.32, 5.17, 34.06], [8.2, 5.57, 33.35], [6.54, 5.19, 32.02], [0.02, 5.61, 31.3], [1.88, 6.0, 30.46], [0.23, 5.65, 29.16], [8.17, 3.72, 28.62], [6.93, 5.24, 27.7]], "relaxed_positions_A": [[8.41, 0.0, 7.02], [2.1, 2.1, 7.13], [2.11, 2.11, 10.04], [8.41, 0.01, 9.97], [0.0, 0.0, 13.03], [2.1, 2.1, 13.03], [2.1, 2.1, 16.0], [0.0, 0.0, 16.0], [0.0, 0.0, 18.98], [2.1, 2.1, 18.98], [2.12, 2.05, 21.97], [8.34, 0.06, 22.01], [0.01, 12.62, 25.17], [2.53, 2.4, 26.03], [8.41, 4.21, 7.02], [2.1, 6.31, 7.13], [2.11, 6.32, 10.04], [8.41, 4.22, 9.97], [0.0, 4.21, 13.03], [2.1, 6.31, 13.03], [2.1, 6.31, 16.0], [0.0, 4.21, 16.0], [0.0, 4.21, 18.98], [2.1, 6.31, 18.98], [2.1, 6.33, 21.99], [0.09, 4.14, 22.02], [0.01, 4.23, 25.15], [2.07, 6.11, 25.95], [8.41, 8.42, 7.02], [2.1, 10.52, 7.13], [2.11, 10.53, 10.04], [8.41, 8.42, 9.97], [0.0, 8.42, 13.03], [2.1, 10.52, 13.03], [2.1, 10.52, 16.0], [0.0, 8.42, 16.0], [0.0, 8.42, 18.98], [2.1, 10.52, 18.98], [2.1, 10.53, 21.89], [-0.0, 8.41, 21.89], [8.39, 8.42, 25.02], [2.01, 10.42, 24.61], [4.21, 0.0, 7.02], [6.31, 2.1, 7.13], [6.32, 2.11, 10.04], [4.21, 0.01, 9.97], [4.21, 0.0, 13.03], [6.31, 2.1, 13.03], [6.31, 2.1, 16.0], [4.21, 0.0, 16.0], [4.21, 0.0, 18.98], [6.31, 2.1, 18.98], [6.3, 2.14, 21.98], [4.29, 0.04, 21.98], [3.99, 12.46, 25.09], [5.98, 1.61, 25.99], [4.21, 4.21, 7.02], [6.31, 6.31, 7.13], [6.32, 6.32, 10.04], [4.21, 4.22, 9.97], [4.21, 4.21, 13.03], [6.31, 6.31, 13.03], [6.31, 6.31, 16.0], [4.21, 4.21, 16.0], [4.21, 4.21, 18.98], [6.31, 6.31, 18.98], [6.32, 6.29, 21.88], [4.12, 4.16, 21.96], [4.38, 4.34, 25.08], [6.42, 6.32, 24.6], [4.21, 8.42, 7.02], [6.31, 10.52, 7.13], [6.32, 10.53, 10.04], [4.21, 8.42, 9.97], [4.21, 8.42, 13.03], [6.31, 10.52, 13.03], [6.31, 10.52, 16.0], [4.21, 8.42, 16.0], [4.21, 8.42, 18.98], [6.31, 10.52, 18.98], [6.32, 10.49, 21.99], [4.21, 8.41, 22.0], [4.2, 8.39, 25.13], [6.52, 10.58, 25.96], [1.54, 7.73, 37.78], [3.38, 8.12, 36.88], [8.33, 7.38, 36.19], [3.61, 8.18, 34.84], [0.14, 7.43, 34.06], [2.02, 7.83, 33.35], [0.38, 7.51, 32.0], [2.27, 7.86, 31.29], [4.17, 8.27, 30.59], [2.46, 7.88, 29.17], [2.06, 6.06, 28.21], [0.78, 7.68, 27.64], [3.83, 10.03, 37.78], [5.67, 10.42, 36.88], [2.21, 9.67, 36.19], [5.9, 10.47, 34.84], [2.44, 9.72, 34.06], [4.32, 10.12, 33.35], [2.7, 9.76, 32.01], [4.59, 10.19, 31.29], [6.46, 10.59, 30.45], [4.82, 10.24, 29.16], [4.36, 8.33, 28.61], [3.16, 9.86, 27.7], [4.6, 6.59, 37.78], [6.44, 6.97, 36.88], [2.98, 6.23, 36.19], [6.67, 7.03, 34.84], [3.2, 6.28, 34.06], [5.08, 6.68, 33.35], [3.44, 6.32, 31.99], [5.36, 6.74, 31.34], [7.23, 7.15, 30.57], [5.55, 6.78, 29.25], [5.11, 4.88, 28.61], [4.04, 6.45, 27.65], [6.89, 8.88, 37.78], [0.32, 9.27, 36.88], [5.27, 8.52, 36.19], [0.55, 9.32, 34.84], [5.5, 8.58, 34.06], [7.38, 8.98, 33.35], [5.74, 8.64, 32.01], [7.61, 9.06, 31.28], [1.1, 9.44, 30.57], [7.79, 9.14, 29.15], [7.44, 7.21, 28.58], [6.16, 8.57, 27.6], [0.77, 11.18, 37.78], [2.61, 11.56, 36.88], [7.57, 10.82, 36.19], [2.84, 11.62, 34.84], [7.79, 10.87, 34.06], [1.26, 11.27, 33.35], [8.02, 10.95, 31.99], [1.53, 11.33, 31.34], [3.41, 11.74, 30.59], [1.71, 11.36, 29.26], [1.32, 9.47, 28.58], [0.18, 11.01, 27.65], [3.07, 0.85, 37.78], [4.91, 1.24, 36.88], [1.45, 0.49, 36.19], [5.14, 1.29, 34.84], [1.67, 0.54, 34.06], [3.55, 0.94, 33.35], [1.94, 0.6, 32.01], [3.81, 1.03, 31.24], [5.69, 1.42, 30.44], [4.01, 1.11, 29.07], [3.6, 11.79, 28.61], [2.29, 0.51, 27.67], [6.13, 12.32, 37.78], [7.97, 0.09, 36.88], [4.51, 11.97, 36.19], [8.2, 0.14, 34.84], [4.73, 12.02, 34.06], [6.61, 12.42, 33.35], [4.96, 12.1, 32.0], [6.82, 12.47, 31.23], [0.32, 0.24, 30.6], [6.96, 12.5, 29.1], [6.62, 10.61, 28.2], [5.31, 12.16, 27.6], [0.01, 2.0, 37.78], [1.85, 2.38, 36.88], [6.8, 1.64, 36.19], [2.08, 2.44, 34.84], [7.03, 1.69, 34.06], [0.49, 2.09, 33.35], [7.28, 1.73, 31.99], [0.78, 2.15, 31.31], [2.63, 2.56, 30.44], [0.95, 2.18, 29.19], [0.47, 0.25, 28.63], [7.87, 1.86, 27.68], [2.3, 4.29, 37.78], [4.14, 4.68, 36.88], [0.68, 3.93, 36.19], [4.37, 4.73, 34.84], [0.91, 3.99, 34.06], [2.79, 4.39, 33.35], [1.16, 4.05, 32.0], [3.0, 4.43, 31.22], [4.92, 4.83, 30.58], [3.16, 4.47, 29.08], [2.75, 2.57, 28.24], [1.47, 4.13, 27.61], [5.36, 3.14, 37.78], [7.2, 3.53, 36.88], [3.74, 2.79, 36.19], [7.43, 3.59, 34.84], [3.97, 2.84, 34.06], [5.85, 3.24, 33.35], [4.2, 2.92, 31.98], [6.11, 3.27, 31.3], [8.0, 3.69, 30.61], [6.28, 3.29, 29.19], [5.89, 1.48, 28.2], [4.65, 3.12, 27.65], [7.66, 5.44, 37.78], [1.08, 5.83, 36.88], [6.04, 5.08, 36.19], [1.31, 5.88, 34.84], [6.26, 5.13, 34.06], [8.14, 5.53, 33.35], [6.52, 5.17, 32.02], [0.01, 5.6, 31.3], [1.88, 6.0, 30.45], [0.24, 5.68, 29.17], [8.18, 3.78, 28.64], [6.95, 5.28, 27.71]], "largest_force_eV_per_A": 0.038}, "notes_on_the_results": {"warnings": ["The interface has rearranged, moving an atom of F in CsF by 1.2 Å. The work includes that, and another search could end elsewhere."]}, "run_times": ["structure search with the learned potential PET-MAD and D3 (216 atoms): 407 s on 16 vCPUs (Intel Xeon).", "r²SCAN+rVV10 potentials and edges of a bulk crystal in our DFT code (2 atoms): 6 s on 16 vCPUs (AMD EPYC).", "HSE06 band edges of a bulk crystal in our DFT code (2 atoms): 6 s on 16 vCPUs (AMD EPYC).", "r²SCAN+rVV10 relaxation of a slab in our DFT code (216 atoms): 1,018 s on 16 vCPUs (AMD EPYC).", "r²SCAN+rVV10 single point of a slab in our DFT code (216 atoms): 264 s on 60 vCPUs (AMD EPYC).", "r²SCAN+rVV10 relaxation of a slab in our DFT code, 2 runs (84 to 132 atoms): 46 to 63 s each on 16 vCPUs (AMD EPYC, Intel Xeon).", "r²SCAN+rVV10 single point of a slab in our DFT code, 2 runs (84 to 132 atoms): 86 to 107 s each on 16 vCPUs (AMD EPYC)."]}